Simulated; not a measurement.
{"material": "I-42m Cu₂ZnGeSe₄(101) on P6₃/mmc GaSe(0001)", "family": "junctions of semiconductors and insulators", "design": {"substrate": "GaSe P6_3/mmc", "film": "Cu2ZnGeSe4", "fit": 1}, "method": "One abrupt interface between two stoichiometric slabs in vacuum, at 0 K, with the film strained to the substrate. Indices are on the axes of each space group's standard setting. Each crystal was relaxed beforehand in r²SCAN+rVV10 in VASP. The learned potential PET-MAD ranked its faces and endings, and with D3 chose the arrangement, and but for magnetic metals and some other magnets set the film's thinning and inner displacements and each slab's far face, which DFT holds as they are. r²SCAN+rVV10 in our DFT code (PAW, 480 eV, dipole correction) relaxed up to 6 Å on each side of the interface, and the same atoms of each slab alone, for up to three pairs of endings. The values are those of the pair with the highest work of separation less the cost of its two cuts, which is the potential's less what the bare slabs gain in DFT. Band edges are those of the unstrained bulk crystals in HSE06, plus any spin–orbit shift from r²SCAN in VASP, lined up by the atoms' potentials in each slab's middle, and followed to the interface along any field there.", "check_against_measurements": {"summary": "The valence offsets were compared with published measurements on 103 pairs, whatever face was measured, and the conduction offsets on 40, many of them derived from measured gaps. They were 0.91 and 0.93 eV off (root mean square). Half of the valence offsets were within 0.38 eV, but 19 missed by over 1 eV, and the worst by 3.9 eV. Sorted afterwards, those with a face that is said to be made neutral by a partly filled plane, or with a warning of a field, did no better than predicting no change, and those with a gap of over 6 eV were about 1.2 eV off. The work and the dipole are unchecked. About a fifth of the library was added after this comparison: most of its magnets, ordered alloys and semimetals, every crystal of over 24 atoms, and those with Pr, Nd or a noble gas.", "properties": {"valence offset": {"bar": "missed, with a mean error in a change of 0.92 eV, against a bar of 0.35 and 1.76 for predicting no change", "least_change_taken_as_resolved": "0.95 eV"}, "conduction offset": {"bar": "missed, with a mean error in a change of 0.70 eV, against a bar of 0.35 and 1.42 for predicting no change", "least_change_taken_as_resolved": "0.95 eV"}}}, "known_limit": "Our DFT code often warns that a k-mesh, which is shifted off Γ, lacks the crystal's symmetry. For 107 bulk crystals with that warning, the HSE06 gaps were within 0.1 eV of VASP's. Its effect on the slabs is untested.", "warnings": ["Nothing tests how far the two crystals would react in time, or whether this interface could be grown. Other faces, endings or oxygen contents can give very different values."], "substrate": {"formula": "GaSe", "space_group": "P6_3/mmc", "lattice_lengths_A": [3.757, 3.757, 16.024], "face": "(0001)", "cells_in_the_ending": 1, "outer_planes_before_relaxing": "Se, Ga at 1.2 Å", "on_the_relaxed_bare_face": "each element's outermost atom lies at a depth of 0.0 Å for Se and 1.2 Å for Ga", "hse06_gap_eV": 1.79, "r2scan_rvv10_gap_without_spin_orbit_coupling_eV": 1.41, "spin_orbit_coupling_included": true, "bare_ionisation_energy_eV": 5.44, "bare_electron_affinity_eV": 3.64}, "film": {"formula": "Cu2ZnGeSe4", "space_group": "I-42m", "lattice_lengths_A": [5.562, 5.562, 11.136], "face": "(101)", "cells_in_the_ending": 1, "outer_planes_before_relaxing": "Se, Ge at 0.6 Å, Se at 1.2 Å, Cu at 1.8 Å", "on_the_relaxed_bare_face": "each element's outermost atom lies at a depth of 0.0 Å for Se, 1.2 Å for Ge, 1.7 Å for Cu and 3.2 Å for Zn", "note": "The lattice lengths are the unstrained crystal's, and the bare levels the strained film's.", "hse06_gap_eV": 0.8, "r2scan_rvv10_gap_without_spin_orbit_coupling_eV": 0.11, "spin_orbit_coupling_included": true, "bare_ionisation_energy_eV": 5.59, "bare_electron_affinity_eV": 4.8}, "fit": "3 cells of Cu₂ZnGeSe₄(101) on 8 of GaSe(0001), with [11-1] along [1-100], in 97.8 Å² and 216 atoms; the film is strained by −1.3% and −4.5% in the plane and +2.8% along its normal", "values": {"valence_offset_eV": -0.16, "conduction_offset_eV": -1.16, "work_of_separation_J_per_m2": 0.2, "shortest_distance_across_A": 3.43, "interface_dipole_eV": -0.01, "alignment": "staggered (type II), with the lower conduction edge in Cu₂ZnGeSe₄ and the higher valence edge in GaSe"}, "standard_errors": {}, "definitions": {"valence_offset_eV": "The film's valence edge less the substrate's.", "conduction_offset_eV": "The film's conduction edge less the substrate's.", "work_of_separation_J_per_m2": "The energy to part the interface into two relaxed slabs, with the film still strained.", "shortest_distance_across_A": "The shortest distance between an atom of the substrate and one of the film.", "interface_dipole_eV": "How far joining raises the film's levels against the substrate's, from where a common vacuum level puts them."}, "search": ["the learned potential PET-MAD, with D3's dispersion, relaxed 32 placings of 2 pairs of endings, and has a work of separation of 0.21 J/m² for this one", "GaSe ends, before relaxing and in one cell of its face, in Se, Ga at 1.2 Å", "Cu₂ZnGeSe₄ ends, before relaxing and in one cell of its face, in Se, Ge at 0.6 Å, Se at 1.2 Å, Cu at 1.8 Å"], "other_endings": ["in the same DFT with Cu₂ZnGeSe₄ ending in Cu, Se at 0.6 Å, Zn at 1.2 Å, Se at 1.9 Å, which ranks 0.05 J/m² behind: valence offset +0.06 eV, conduction offset −0.94 eV, dipole +0.34 eV and work of separation 0.15 J/m², with a bare ionisation energy of 5.71 eV for Cu₂ZnGeSe₄ and Cu–Se nearest across (its joined cell's furthest atom, of Cu, moved 1.11 Å)"], "bonding": "shortest distance across 3.43 Å (Se–Se, the film's atom first); contacts within 1.17 times their covalent radii and 0.7 Å of both atoms' shortest: none", "structure": {"cell_A": [[0.0, 6.508, 0.0], [-15.03, 0.0, 0.0], [0.0, 0.0, 64.0]], "symbols": "Se Ga Ga Se Se Ga Ga Se Se Ga Ga Se Se Ga Ga Se Se Ga Ga Se Se Ga Ga Se Se Ga Ga Se Se Ga Ga Se Se Ga Ga Se Se Ga Ga Se Se Ga Ga Se Se Ga Ga Se Se Ga Ga Se Se Ga Ga Se Se Ga Ga Se Se Ga Ga Se Se Ga Ga Se Se Ga Ga Se Se Ga Ga Se Se Ga Ga Se Se Ga Ga Se Se Ga Ga Se Se Ga Ga Se Se Ga Ga Se Cu Se Zn Se Cu Se Ge Se Cu Se Zn Se Cu Se Ge Se Cu Se Zn Se Cu Se Ge Se Cu Se Zn Se Cu Se Ge Se Cu Se Zn Se Cu Se Ge Se Cu Se Zn Se Cu Se Ge Se Cu Se Zn Se Cu Se Ge Se Cu Se Zn Se Cu Se Ge Se Cu Se Zn Se Cu Se Ge Se Cu Se Zn Se Cu Se Ge Se Cu Se Zn Se Cu Se Ge Se Cu Se Zn Se Cu Se Ge Se Cu Se Zn Se Cu Se Ge Se Cu Se Zn Se Cu Se Ge Se Cu Se Zn Se Cu Se Ge Se", "substrate_atoms": 96, "positions_from_the_learned_potential_A": [[-11.27, 2.17, 7.75], [-9.4, 1.09, 8.91], [-9.39, 1.08, 11.36], [-11.27, 2.17, 12.52], [-9.39, 1.08, 15.78], [-11.27, 2.17, 16.94], [-11.27, 2.17, 19.37], [-9.39, 1.08, 20.53], [-11.27, 2.17, 23.79], [-9.4, 1.08, 24.95], [-9.41, 1.09, 27.38], [-11.27, 2.16, 28.57], [-13.15, 5.43, 7.75], [-11.27, 4.34, 8.91], [-11.27, 4.34, 11.36], [-13.15, 5.42, 12.52], [-11.27, 4.34, 15.78], [-13.15, 5.42, 16.94], [-13.15, 5.42, 19.37], [-11.27, 4.34, 20.53], [-13.15, 5.42, 23.79], [-11.28, 4.34, 24.96], [-11.28, 4.33, 27.4], [-13.16, 5.42, 28.56], [-7.52, 2.17, 7.75], [-5.64, 1.09, 8.91], [-5.64, 1.08, 11.36], [-7.52, 2.17, 12.52], [-5.64, 1.08, 15.78], [-7.52, 2.17, 16.94], [-7.52, 2.17, 19.37], [-5.64, 1.08, 20.53], [-7.52, 2.17, 23.79], [-5.64, 1.08, 24.96], [-5.63, 1.08, 27.4], [-7.53, 2.18, 28.52], [-9.39, 5.43, 7.75], [-7.52, 4.34, 8.91], [-7.51, 4.34, 11.36], [-9.39, 5.42, 12.52], [-7.52, 4.34, 15.78], [-9.39, 5.42, 16.94], [-9.39, 5.42, 19.37], [-7.52, 4.34, 20.53], [-9.39, 5.42, 23.79], [-7.51, 4.34, 24.94], [-7.5, 4.34, 27.36], [-9.37, 5.41, 28.52], [-3.76, 2.17, 7.75], [-1.88, 1.09, 8.91], [-1.88, 1.08, 11.36], [-3.76, 2.17, 12.52], [-1.88, 1.08, 15.78], [-3.76, 2.17, 16.94], [-3.76, 2.17, 19.37], [-1.88, 1.08, 20.53], [-3.76, 2.17, 23.79], [-1.88, 1.09, 24.94], [-1.88, 1.09, 27.38], [-3.74, 2.18, 28.56], [-5.64, 5.43, 7.75], [-3.76, 4.34, 8.91], [-3.76, 4.34, 11.36], [-5.64, 5.42, 12.52], [-3.76, 4.34, 15.78], [-5.64, 5.42, 16.94], [-5.64, 5.42, 19.37], [-3.76, 4.34, 20.53], [-5.64, 5.42, 23.79], [-3.76, 4.34, 24.95], [-3.77, 4.34, 27.39], [-5.64, 5.42, 28.56], [-0.0, 2.17, 7.75], [-13.15, 1.09, 8.91], [-13.15, 1.08, 11.36], [0.0, 2.17, 12.52], [-13.15, 1.08, 15.78], [0.0, 2.17, 16.94], [0.0, 2.17, 19.37], [-13.15, 1.08, 20.53], [0.0, 2.17, 23.79], [-13.15, 1.08, 24.95], [-13.14, 1.07, 27.39], [-15.02, 2.15, 28.54], [-1.88, 5.43, 7.75], [-0.0, 4.34, 8.91], [-15.03, 4.34, 11.36], [-1.88, 5.42, 12.52], [0.0, 4.34, 15.78], [-1.88, 5.42, 16.94], [-1.88, 5.42, 19.37], [0.0, 4.34, 20.53], [-1.88, 5.42, 23.79], [-0.0, 4.34, 24.95], [-15.03, 4.34, 27.4], [-1.89, 5.44, 28.54], [-0.95, 5.94, 55.4], [-2.85, 0.22, 56.25], [-2.28, 1.87, 54.71], [-14.03, 5.72, 54.3], [-3.27, 5.9, 54.03], [-5.44, 0.19, 53.16], [-0.09, 4.62, 52.49], [-2.1, 5.73, 51.93], [-1.5, 1.42, 51.26], [-13.62, 4.53, 50.63], [-3.05, 4.62, 49.95], [-5.14, 5.72, 49.32], [-14.56, 3.57, 48.68], [-1.56, 4.55, 48.0], [-1.06, 0.28, 47.41], [-3.09, 1.38, 46.82], [-2.54, 3.55, 46.1], [-14.62, 0.19, 45.51], [-4.05, 0.28, 44.84], [-1.13, 3.55, 44.21], [-0.53, 5.73, 43.57], [-2.56, 0.21, 42.89], [-2.06, 2.44, 42.3], [-14.11, 5.71, 41.71], [-3.54, 5.72, 40.99], [-5.6, 0.18, 40.4], [-0.04, 4.62, 39.73], [-2.13, 5.71, 39.09], [-1.53, 1.39, 38.46], [-13.58, 4.55, 37.78], [-3.06, 4.61, 37.18], [-5.09, 5.71, 36.58], [-14.57, 3.56, 35.85], [-1.64, 4.51, 35.28], [-1.0, 0.23, 34.59], [-3.04, 1.51, 34.03], [-2.64, 3.75, 33.24], [-4.73, 4.61, 32.47], [-4.54, 0.41, 32.63], [-0.96, 3.97, 31.55], [-5.96, 3.77, 55.4], [-7.86, 4.56, 56.25], [-7.29, 6.21, 54.71], [-4.01, 3.55, 54.3], [-8.28, 3.73, 54.03], [-10.45, 4.53, 53.16], [-5.1, 2.45, 52.49], [-7.11, 3.56, 51.93], [-6.51, 5.76, 51.26], [-3.6, 2.36, 50.63], [-8.06, 2.46, 49.95], [-10.15, 3.55, 49.32], [-4.54, 1.4, 48.68], [-6.57, 2.38, 48.0], [-6.07, 4.62, 47.41], [-8.1, 5.72, 46.82], [-7.55, 1.38, 46.1], [-4.6, 4.53, 45.51], [-9.06, 4.62, 44.84], [-6.14, 1.38, 44.21], [-5.54, 3.57, 43.57], [-7.57, 4.55, 42.89], [-7.07, 0.28, 42.3], [-4.09, 3.55, 41.71], [-8.55, 3.55, 40.99], [-10.61, 4.52, 40.4], [-5.05, 2.45, 39.73], [-7.14, 3.54, 39.09], [-6.54, 5.73, 38.46], [-3.56, 2.38, 37.78], [-8.07, 2.44, 37.18], [-10.09, 3.54, 36.58], [-4.56, 1.4, 35.85], [-6.65, 2.35, 35.27], [-6.02, 4.58, 34.58], [-8.06, 5.88, 34.01], [-7.68, 1.62, 33.22], [-9.76, 2.49, 32.44], [-9.58, 4.81, 32.61], [-5.97, 1.73, 31.54], [-10.97, 1.6, 55.4], [-12.87, 2.39, 56.25], [-12.3, 4.04, 54.71], [-9.02, 1.38, 54.3], [-13.29, 1.56, 54.03], [-0.43, 2.36, 53.16], [-10.11, 0.28, 52.49], [-12.12, 1.39, 51.93], [-11.52, 3.59, 51.26], [-8.61, 0.19, 50.63], [-13.07, 0.29, 49.95], [-0.13, 1.38, 49.32], [-9.55, 5.74, 48.68], [-11.58, 0.22, 48.0], [-11.08, 2.45, 47.41], [-13.11, 3.55, 46.82], [-12.56, 5.72, 46.1], [-9.61, 2.36, 45.51], [-14.07, 2.45, 44.84], [-11.15, 5.72, 44.21], [-10.55, 1.4, 43.57], [-12.58, 2.38, 42.89], [-12.08, 4.61, 42.3], [-9.1, 1.38, 41.71], [-13.56, 1.38, 40.99], [-0.59, 2.35, 40.4], [-10.06, 0.28, 39.73], [-12.15, 1.38, 39.09], [-11.55, 3.56, 38.46], [-8.57, 0.21, 37.78], [-13.08, 0.27, 37.18], [-0.07, 1.37, 36.58], [-9.56, 5.74, 35.85], [-11.66, 0.19, 35.27], [-11.01, 2.41, 34.58], [-13.06, 3.7, 34.02], [-12.72, 5.95, 33.25], [-14.79, 0.3, 32.45], [-14.59, 2.61, 32.64], [-11.03, 6.15, 31.56]], "relaxed_positions_A": [[-11.27, 2.17, 7.75], [-9.4, 1.09, 8.91], [-9.39, 1.08, 11.36], [-11.27, 2.17, 12.52], [-9.39, 1.08, 15.78], [-11.27, 2.17, 16.94], [-11.27, 2.17, 19.37], [-9.39, 1.08, 20.53], [-11.27, 2.17, 23.79], [-9.4, 1.09, 24.94], [-9.41, 1.09, 27.37], [-11.28, 2.16, 28.55], [-13.15, 5.43, 7.75], [-11.27, 4.34, 8.91], [-11.27, 4.34, 11.36], [-13.15, 5.42, 12.52], [-11.27, 4.34, 15.78], [-13.15, 5.42, 16.94], [-13.15, 5.42, 19.37], [-11.27, 4.34, 20.53], [-13.15, 5.42, 23.79], [-11.27, 4.34, 24.95], [-11.28, 4.33, 27.39], [-13.16, 5.42, 28.55], [-7.52, 2.17, 7.75], [-5.64, 1.09, 8.91], [-5.64, 1.08, 11.36], [-7.52, 2.17, 12.52], [-5.64, 1.08, 15.78], [-7.52, 2.17, 16.94], [-7.52, 2.17, 19.37], [-5.64, 1.08, 20.53], [-7.52, 2.17, 23.79], [-5.64, 1.08, 24.95], [-5.63, 1.08, 27.4], [-7.53, 2.18, 28.51], [-9.39, 5.43, 7.75], [-7.52, 4.34, 8.91], [-7.51, 4.34, 11.36], [-9.39, 5.42, 12.52], [-7.52, 4.34, 15.78], [-9.39, 5.42, 16.94], [-9.39, 5.42, 19.37], [-7.52, 4.34, 20.53], [-9.39, 5.42, 23.79], [-7.51, 4.34, 24.93], [-7.5, 4.35, 27.35], [-9.37, 5.41, 28.51], [-3.76, 2.17, 7.75], [-1.88, 1.09, 8.91], [-1.88, 1.08, 11.36], [-3.76, 2.17, 12.52], [-1.88, 1.08, 15.78], [-3.76, 2.17, 16.94], [-3.76, 2.17, 19.37], [-1.88, 1.08, 20.53], [-3.76, 2.17, 23.79], [-1.88, 1.09, 24.94], [-1.88, 1.09, 27.37], [-3.75, 2.18, 28.55], [-5.64, 5.43, 7.75], [-3.76, 4.34, 8.91], [-3.76, 4.34, 11.36], [-5.64, 5.42, 12.52], [-3.76, 4.34, 15.78], [-5.64, 5.42, 16.94], [-5.64, 5.42, 19.37], [-3.76, 4.34, 20.53], [-5.64, 5.42, 23.79], [-3.76, 4.34, 24.95], [-3.77, 4.34, 27.38], [-5.64, 5.42, 28.55], [-0.0, 2.17, 7.75], [-13.15, 1.09, 8.91], [-13.15, 1.08, 11.36], [0.0, 2.17, 12.52], [-13.15, 1.08, 15.78], [0.0, 2.17, 16.94], [0.0, 2.17, 19.37], [-13.15, 1.08, 20.53], [0.0, 2.17, 23.79], [-13.15, 1.08, 24.94], [-13.14, 1.07, 27.37], [-15.02, 2.15, 28.52], [-1.88, 5.43, 7.75], [-0.0, 4.34, 8.91], [-15.03, 4.34, 11.36], [-1.88, 5.42, 12.52], [0.0, 4.34, 15.78], [-1.88, 5.42, 16.94], [-1.88, 5.42, 19.37], [0.0, 4.34, 20.53], [-1.88, 5.42, 23.79], [-0.0, 4.34, 24.95], [-15.03, 4.34, 27.39], [-1.89, 5.44, 28.53], [-0.95, 5.93, 55.39], [-2.85, 0.21, 56.25], [-2.28, 1.86, 54.7], [-14.03, 5.71, 54.3], [-3.27, 5.89, 54.03], [-5.44, 0.18, 53.16], [-0.09, 4.61, 52.48], [-2.1, 5.72, 51.93], [-1.5, 1.41, 51.26], [-13.61, 4.52, 50.62], [-3.05, 4.62, 49.95], [-5.13, 5.71, 49.32], [-14.56, 3.56, 48.68], [-1.55, 4.55, 48.0], [-1.06, 0.27, 47.41], [-3.08, 1.37, 46.82], [-2.54, 3.54, 46.1], [-14.61, 0.18, 45.51], [-4.05, 0.27, 44.84], [-1.12, 3.54, 44.2], [-0.53, 5.73, 43.57], [-2.55, 0.2, 42.89], [-2.06, 2.44, 42.29], [-14.1, 5.71, 41.71], [-3.54, 5.71, 40.99], [-5.59, 0.18, 40.4], [-0.04, 4.61, 39.73], [-2.12, 5.71, 39.09], [-1.53, 1.38, 38.46], [-13.57, 4.54, 37.78], [-3.06, 4.6, 37.18], [-5.08, 5.72, 36.58], [-14.57, 3.57, 35.84], [-1.64, 4.5, 35.27], [-0.98, 0.22, 34.61], [-3.01, 1.52, 34.05], [-2.66, 3.73, 33.19], [-4.74, 4.63, 32.5], [-4.55, 0.43, 32.67], [-0.97, 3.97, 31.55], [-5.96, 3.76, 55.39], [-7.86, 4.55, 56.25], [-7.29, 6.2, 54.7], [-4.01, 3.54, 54.3], [-8.28, 3.72, 54.03], [-10.45, 4.52, 53.16], [-5.1, 2.44, 52.48], [-7.11, 3.55, 51.93], [-6.51, 5.75, 51.26], [-3.59, 2.35, 50.62], [-8.06, 2.45, 49.95], [-10.14, 3.54, 49.32], [-4.54, 1.39, 48.68], [-6.56, 2.38, 48.0], [-6.07, 4.61, 47.41], [-8.09, 5.71, 46.82], [-7.55, 1.37, 46.1], [-4.59, 4.52, 45.51], [-9.06, 4.61, 44.84], [-6.13, 1.37, 44.2], [-5.54, 3.56, 43.57], [-7.56, 4.54, 42.89], [-7.07, 0.27, 42.29], [-4.08, 3.54, 41.71], [-8.55, 3.54, 40.99], [-10.6, 4.52, 40.4], [-5.05, 2.44, 39.73], [-7.13, 3.54, 39.09], [-6.54, 5.72, 38.46], [-3.55, 2.37, 37.78], [-8.07, 2.43, 37.18], [-10.09, 3.55, 36.58], [-4.56, 1.4, 35.84], [-6.66, 2.35, 35.26], [-6.01, 4.58, 34.61], [-8.04, 5.88, 34.04], [-7.69, 1.59, 33.19], [-9.76, 2.5, 32.47], [-9.58, 4.82, 32.65], [-5.99, 1.73, 31.54], [-10.97, 1.59, 55.39], [-12.87, 2.38, 56.25], [-12.3, 4.03, 54.7], [-9.02, 1.37, 54.3], [-13.29, 1.55, 54.03], [-0.43, 2.35, 53.16], [-10.11, 0.27, 52.48], [-12.12, 1.38, 51.93], [-11.52, 3.58, 51.26], [-8.6, 0.18, 50.62], [-13.07, 0.28, 49.95], [-0.12, 1.38, 49.32], [-9.55, 5.73, 48.68], [-11.57, 0.21, 48.0], [-11.08, 2.44, 47.41], [-13.1, 3.54, 46.82], [-12.56, 5.71, 46.1], [-9.6, 2.35, 45.51], [-14.07, 2.44, 44.84], [-11.14, 5.71, 44.2], [-10.55, 1.39, 43.57], [-12.57, 2.37, 42.89], [-12.08, 4.61, 42.29], [-9.09, 1.37, 41.71], [-13.56, 1.37, 40.99], [-0.58, 2.35, 40.4], [-10.06, 0.27, 39.73], [-12.14, 1.37, 39.09], [-11.55, 3.55, 38.46], [-8.56, 0.2, 37.78], [-13.08, 0.26, 37.18], [-0.07, 1.38, 36.58], [-9.57, 5.74, 35.84], [-11.67, 0.18, 35.26], [-11.0, 2.41, 34.6], [-13.04, 3.7, 34.04], [-12.73, 5.92, 33.22], [-14.79, 0.32, 32.48], [-14.6, 2.63, 32.67], [-11.03, 6.15, 31.57]], "largest_force_eV_per_A": 0.02}, "run_times": ["structure search with the learned potential PET-MAD and D3 (216 atoms): 360 s on 16 vCPUs (AMD EPYC).", "r²SCAN+rVV10 potentials and edges of a bulk crystal in our DFT code, 2 runs (8 atoms): 7 to 9 s each on 16 vCPUs (Intel Xeon).", "HSE06 band edges of a bulk crystal in our DFT code, 2 runs (8 atoms): 7 to 12 s each on 16 vCPUs (AMD EPYC).", "r²SCAN+rVV10 relaxation of a slab in our DFT code, 2 runs (216 atoms): 471 to 667 s each on 60 vCPUs (Intel Xeon).", "r²SCAN+rVV10 single point of a slab in our DFT code, 2 runs (216 atoms): 273 to 336 s each on 60 vCPUs (AMD EPYC, Intel Xeon).", "r²SCAN+rVV10 relaxation of a slab in our DFT code, 3 runs (96 to 120 atoms): 321 to 436 s each on 16 vCPUs (Intel Xeon).", "r²SCAN+rVV10 single point of a slab in our DFT code, 3 runs (96 to 120 atoms): 149 to 225 s each on 16 vCPUs (Intel Xeon)."]}